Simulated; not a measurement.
{"material": "Fm-3m Co₂FeGa(110) on Fd-3m Co₃O₄(110)", "family": "metals on semiconductors and insulators", "design": {"substrate": "Co3O4", "film": "Co2FeGa", "fit": 1}, "method": "Our DFT code. r²SCAN+rVV10 with PAW at 480 eV and a dipole correction, on two stoichiometric slabs that meet at one interface, in vacuum. A metal's slab is about 12 Å thick, and another's about 18 to 22 Å, or less in the densest crystals. The learned potential PET-MAD, with D3, thins the strained film, relaxes each slab's far face, and searches the placings of a few stored endings. It moves a magnetic metal, and some other magnets, only as a whole, and those thin as a usual metal does. For up to three pairs of endings, DFT then relaxes up to 6 Å on each side of the interface, with the rest of the film rigid, and the same atoms of each slab alone. The values are those of the pair with the highest work of separation less the cost of its two cuts, which is the potential's less what the bare slabs gain in DFT. Band edges are the unstrained bulk crystals' in HSE06, plus spin–orbit shifts from r²SCAN in VASP where an element is as heavy as Cu (in a magnet, only with Se, Br, Te or I). They are lined up by the atoms' potentials in each slab's middle, and followed to the interface along any field there. Where a metal's carriers enter r²SCAN's own bands, they are read just behind the relaxed atoms. The crystals were relaxed once beforehand in VASP's r²SCAN+rVV10, and PET-MAD ranked their faces.", "check_against_measurements": {"summary": "The barriers were compared with published measurements on 249 pairs, whatever face was measured and with a pair's two barriers related by its measured gap, and were 0.45 eV off for electrons and 0.53 for holes (root mean square), with the largest misses on wide gaps. Their differences between two substrates under one metal beat predicting none, though for electrons only narrowly without the gaps of over 5 eV, but those between two metals on one substrate didn't: they were 0.44 eV off against 0.38, though 70% of those measured at 0.2 eV or more had the right sign. The works were compared with those of 62 pairs, mostly from liquid drops on ceramics or glass and then raised by 28% (the median by which the solid metals' calculated surface energies exceed their liquids' measured surface tensions), and were 0.76 J/m² too high on average, most of all on nitrides, SiC and diamond, and their differences were worse than predicting none (1.04 against 0.54 J/m²). The dipole is unchecked. Where two metals' barriers were calculated to differ by 0.65 eV or more, the measured difference was typically a third of that, so a ranking of metals is the calculation's, and may not hold in real contacts. The 25 electron barriers that were calculated at 0.6 eV or less, with 1.5 eV or more for holes, were 0.5 eV too low on average. About a fifth of the library was added after this comparison: most of its magnets, ordered alloys and semimetals, every crystal of over 24 atoms, and those with Pr, Nd or a noble gas. Eleven electron barriers with those metals, seven of them Cr's, were then 0.77 eV off, or 0.43 without Cr on BN, which was 2.2 eV too low. Three more were stopped unfinished.", "properties": {"electron barrier": {"bar": "missed, with an error in a change of substrate of 0.63 eV, against a bar of 0.40 and 1.31 for predicting no change", "least_change_taken_as_resolved": "0.65 eV"}, "hole barrier": {"bar": "missed, with an error in a change of substrate of 0.80 eV, against a bar of 0.40 and 1.71 for predicting no change", "least_change_taken_as_resolved": "0.8 eV"}}, "failed": {"a barrier's change between two metals on one substrate": "an error of 0.44 eV, against a bar of 0.40 and 0.38 for predicting no change", "work of separation": "an error in a change of 1.04 J/m², against a bar of 0.45 and 0.54 for predicting no change"}}, "known_limit": "Against measurements of liquid metals on crystals with a gap, this method's works of separation did worse than predicting no change. They are those of ideal, clean faces, and can be many times the measured ones, above all on diamond, SiC and nitrides. Our DFT code often warns that a k-mesh, which is shifted off Γ, lacks the crystal's symmetry. For 107 bulk crystals with that warning, the HSE06 gaps were within 0.1 eV of VASP's. Its effect on the slabs is untested.", "no_result": "The electrons did not reach self-consistency.", "run_times": ["structure search with the learned potential PET-MAD and D3 (160 atoms): 163 s on 16 vCPUs (Intel Xeon).", "r²SCAN+rVV10 potentials and edges of a bulk crystal in our DFT code (14 atoms): 15 s on 16 vCPUs (AMD EPYC).", "HSE06 band edges of a bulk crystal in our DFT code (14 atoms): 31 s on 16 vCPUs (AMD EPYC).", "a step, with no result: 6,205 s on 60 vCPUs (Intel Xeon).", "r²SCAN+rVV10 relaxation of a slab in our DFT code, 3 runs (48 to 112 atoms): 117 to 3,458 s each on 16 vCPUs (AMD EPYC, Intel Xeon).", "r²SCAN+rVV10 single point of a slab in our DFT code (48 atoms): 178 s on 16 vCPUs (Intel Xeon).", "r²SCAN+rVV10 single point of a slab in our DFT code (112 atoms): 361 s on 60 vCPUs (AMD EPYC).", "r²SCAN+rVV10 relaxation of a slab in our DFT code, with no result as it passed its time limit: 36,004 s on 16 vCPUs (AMD EPYC)."]}